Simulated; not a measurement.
{"formula": "Ca5Pd", "space_group": "Pnma", "property": "Bader charges", "method": {"name": "r²SCAN, with Bader's analysis of the density", "program": "our DFT code", "known_error": "In our tests on over 100 crystals, our DFT code's and VASP's mean charges of an element differed by 0.01 e in the median, and by about 0.3 e at most, in perchlorates, where our DFT code's match a calculation with all the electrons."}, "notes": ["A Bader charge is not an oxidation state: in a salt it's usually smaller, and in an alloy it also counts how the atoms share the space.", "Our own script averages the atoms' charges, and gives any maximum of the density on a bond between two like atoms of a non-metal or metalloid to those atoms.", "Electrons between the atoms, as in an electride, count as an atom's unless the density has a maximum there."], "caution": "Some of these results are doubtful; see the notes after them.", "structure": {"cell": {"a": 7.673, "b": 16.352, "c": 6.813}, "sites": [["Ca", "4c", 0.0941, 0.25, 0.1548], ["Ca", "8d", 0.0377, 0.6433, 0.3261], ["Ca", "8d", 0.1886, 0.5601, 0.8465], ["Pd", "4c", 0.2589, 0.25, 0.5423]], "relaxed_in": "r²SCAN", "starting_structure": "a guess, made by putting other elements into another crystal's structure, and relaxing or resizing it with learned potentials"}, "values": {"mean_charges_e": {"Ca": null, "Pd": -3.42}, "mean_basin_volumes_Å3": {"Ca": 27.3, "Pd": 65.5}, "electrons_outside_the_atoms_per_formula_unit": null}, "ground_state": {"method": "r²SCAN", "program": "our DFT code", "energy_above_hull_meV_per_atom": 0, "magnetic_order": "none"}, "notes_on_the_results": {"notes": ["The density has maxima away from the nuclei, whose 0.60 electrons per formula unit belong to no atom.", "Some are so faint that a small change of the density could remove them. Ca has +0.80 e with them and about +0.68 without, so its charge is not settled.", "The basins leave out 5% of the cell, where the density is under 0.001 electrons per bohr³ or belongs to no atom.", "The remaining notes are on the crystal's structure and ground state.", "Learned potentials relaxed some other structures of this formula and put them higher, and DFT didn't calculate them, so one may still be lower."]}, "run_times": {"this_property": ["Our DFT code, r²SCAN single point with Bader charges (24 atoms, 120 k-points): 48 s on 16 vCPUs (AMD EPYC)."]}}